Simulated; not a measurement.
{"formula": "Rb2YP2S7", "space_group": "C2", "property": "band gap", "method": {"name": "HSE06, without phonons or spin–orbit coupling, but for the values that name the coupling", "program": "dft", "known_error": "In our tests on 150 semiconductors to which it gave 1 to 4 eV, HSE06 missed the measured gap by 0.3 eV on average, and was up to about 1 eV too narrow in ionic ones."}, "notes": ["HSE06's band edges were sought on its k-mesh, at points where the ground state's bands lie at or near their edges, and where its own levels pointed to a narrower gap. So a place that symmetry doesn't fix is usually taken from those bands, and is only rough.", "Coordinates of k are in the reciprocal axes of the conventional cell."], "structure": {"cell": {"a": 20.6, "b": 6.769, "c": 9.292, "beta": 108.96}, "sites": [["Rb", "4c", 0.0191, 0, 0.2596], ["Rb", "4c", 0.1962, 0.4952, 0.3401], ["Y", "4c", 0.1554, 0.5226, 0.8402], ["P", "4c", 0.0492, 0.5007, 0.4758], ["P", "4c", 0.1659, 0.9844, 0.052], ["S", "4c", 0.0219, 0.4956, 0.25], ["S", "4c", 0.0998, 0.7488, 0.5791], ["S", "4c", 0.1025, 0.2635, 0.5889], ["S", "4c", 0.1013, 0.7509, 0.0259], ["S", "4c", 0.1082, 0.2343, 0.0035], ["S", "4c", 0.224, 0.9278, 0.914], ["S", "4c", 0.2334, 0.996, 0.2699]], "relaxed_in": "r²SCAN+rVV10", "starting_structure": "a guess, made by putting other elements into another crystal's structure, and relaxing or resizing it with learned potentials"}, "values": {"band_gap_eV": 3.25, "gap_type": "indirect, but nearly direct", "valence_top_at": "near k = (0.28, 0, −0.5)", "conduction_bottom_at": "near k = (0.81, 0, −0.55)", "least_direct_gap_eV": 3.26, "least_direct_gap_at": "near k = (0.5, 0, −0.5)", "band_gap_with_spin_orbit_eV": 3.25}, "ground_state": {"method": "r²SCAN+rVV10", "program": "dft", "energy_above_hull_meV_per_atom": 0, "band_gap_eV": 2.52, "magnetic_order": "none"}, "notes_on_the_results": {"notes": ["At their nearest, the two edges' k-points lie 0.16 Å⁻¹ apart.", "Spin–orbit coupling doesn't change the gap in r²SCAN on this structure, and so is taken not to change HSE06's."]}, "run_times": {"this_property": ["HSE06 single point with band energies (24 atoms, 16 k-points, bands at 6 k-points): 52 s on 32 vCPUs (Intel Xeon).", "r²SCAN single point (24 atoms, 16 k-points): 11 s on 4 vCPUs (Intel Xeon).", "r²SCAN single point (24 atoms, 64 k-points): 25 s on 16 vCPUs (Intel Xeon).", "r²SCAN single point with band energies, 3 runs (24 atoms, 16 k-points): from 34 s (bands at 52 k-points) to 57 s (bands at 80 k-points) on 16 vCPUs (Intel Xeon), summing to 2.2 min.", "r²SCAN+SOC single point with band energies (24 atoms, 16 k-points, with a search for the band edges over many further k-points): 2.4 min on 16 vCPUs (Intel Xeon).", "Together these used 1.8 vCPU-hours.", "Of these, the runs added for a study of the band edges with spin–orbit coupling (methods run: r²SCAN, r²SCAN+SOC) used 81 vCPU-minutes.", "A calculation may also rest on runs that weren't added for it."]}}